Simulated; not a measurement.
{"property": "wetting of a surface by a metal: the energies of its first pseudomorphic layers", "metal": "Ti", "substrate": "bare WC(0001), ending in W", "series": ["Whole layers on bare WC(0001), ending in W, by the metal", "Whole layers of Ti, by the substrate"], "slab": "The slab was cut from the bulk crystal, with 7 atomic layers, and W outermost on both sides. The lowest 3 are held at the bulk's places. Its cell has 7 atoms.", "method": "Plane-wave PAW DFT, with a dipole correction, a 16×16 k-mesh and 0.15 eV of Gaussian smearing, from which the energies are extrapolated to none. r²SCAN+rVV10 (cutoff 450 eV) chose the structures. PBEsol (420 eV), rev-vdW-DF2 (420 eV) and RPBE (420 eV) relaxed those again wherever they give a value, with no wider search. All are on r²SCAN+rVV10's lattice. In the DFT code each final energy had a search for lower electronic states with collinear spins, which doesn't try every magnetic order. There is no spin–orbit, zero-point or thermal term, and no vibrations were calculated. The free atom is in each method's lowest state, which needn't be the real atom's.", "search": "Each layer has one atom in the face's smallest cell. It was relaxed from several symmetric places on each of the lowest stacks so far. Each method then relaxed the best again from a shifted start with no symmetry, while the other places may be saddles. The face's smallest cell allows nothing with a longer period, such as a slightly denser or looser layer, a dislocation, a ripple, or an alloy or antiferromagnetic order within a layer, any of which could lie lower. The clean face is unreconstructed too, which favours wetting where the real one reconstructs.", "definitions": "A layer's energy is the best stack's with it less the best without it, for each atom, over the unstrained bulk metal. If the first is negative, a whole layer is lower than large islands on this bare surface, so the metal wets it in equilibrium. If it's positive, this pseudomorphic layer alone doesn't wet.", "known_errors": "This method missed our own mark against measurements. In r²SCAN+rVV10 the first layer's sign gave the observed growth in 29 of 35 pairs, and wrongly said 'wets' in 1 and 'does not wet' in 5, while guessing that metals alone are wetted gets 29. Most of the latter misses are cobalt's. Real growth needn't be in equilibrium, and no nitride or carbide was among those pairs. On twelve of their own faces, metals' layers, which should be zero, were within 0.04 eV of it (about 1% of their cohesive energies). The smallest cell can hold a layer that isn't stable. ", "layers'_energies_over_the_bulk_metal_eV": {"layer 1": {"r²SCAN+rVV10": -0.37, "PBEsol": -0.32, "rev-vdW-DF2": -0.32, "RPBE": -0.26}, "layer 2": {"r²SCAN+rVV10": -0.05, "PBEsol": -0.02, "rev-vdW-DF2": -0.02, "RPBE": 0.01}, "layer 3": {"r²SCAN+rVV10": 0.05, "PBEsol": 0.05, "rev-vdW-DF2": 0.05, "RPBE": 0.06}}, "agreement_on_the_sign": {"layer 1": "all 4 methods agree", "layer 2": "too close to tell, as a value is within 0.04 eV of zero", "layer 3": "all 4 methods agree"}, "first_layer's_change_of_the_surface_energy_J_per_m2": {"r²SCAN+rVV10": -0.81, "PBEsol": -0.7, "rev-vdW-DF2": -0.71, "RPBE": -0.57}, "first_layer's_binding_against_free_atoms_eV": {"r²SCAN+rVV10": 5.24, "PBEsol": 6.14, "rev-vdW-DF2": 5.71, "RPBE": 5.07}, "free_atom's_unpaired_electrons": {"r²SCAN+rVV10": 4.0, "PBEsol": 4.0, "rev-vdW-DF2": 3.5, "RPBE": 3.7}, "bulk_metal_cohesive_energy_eV": {"r²SCAN+rVV10": 4.87, "PBEsol": 5.82, "rev-vdW-DF2": 5.38, "RPBE": 4.81}, "in_r²SCAN+rVV10": {"surface_cell_ang": [[2.518, 1.454], [-2.518, 1.454]], "bulk_metal": "hcp, with a = 2.928 Å and c = 4.625 Å", "principal_strains_of_the_layers_percent": {"against its own hcp (0001)": [-0.7, -0.7]}, "clean_slab": {"work_function_eV": 5.12}, "with 1 layer": {"neighbours_beneath_from_the_first_layer_up": ["2 W at 2.72 Å"], "top_layer's_other_places_over_this_one_eV": {"3 W at 2.90 Å, and straight above C at a depth of 3.76 Å": 0.04}, "bader_charges_from_the_first_layer_up_e": [0.45], "Hirshfeld_moments_from_the_first_layer_up_muB": [1.25], "top_layer's_d_band_centre_within_-10_to_8_eV_of_the_Fermi_level_eV": 1.34, "work_function_eV": 4.05, "atoms_ang": ["W 0.000 0.000 2.000", "C -0.839 1.454 3.416", "W 0.000 0.000 4.833", "C -0.839 1.454 6.252", "W -0.001 0.000 7.668", "C -0.846 1.454 9.096", "W 0.011 0.001 10.493", "Ti 2.520 0.000 12.790"]}, "with 2 layers": {"neighbours_beneath_from_the_first_layer_up": ["2 W at 2.80 Å", "2 Ti at 2.76 Å and 1 Ti at 2.81 Å"], "Hirshfeld_moments_from_the_first_layer_up_muB": [0.21, -1.17], "top_layer's_d_band_centre_within_-10_to_8_eV_of_the_Fermi_level_eV": 1.28, "work_function_eV": 4.22, "atoms_ang": ["W 0.000 0.000 2.000", "C -0.839 1.454 3.416", "W 0.000 0.000 4.833", "C -0.840 1.453 6.251", "W -0.001 0.000 7.668", "C -0.839 1.453 9.097", "W 0.011 -0.001 10.483", "Ti 2.540 -0.003 12.874", "Ti 5.841 -0.003 15.090"]}, "with 3 layers": {"neighbours_beneath_from_the_first_layer_up": ["2 W at 2.76 Å", "2 Ti at 2.91 Å and 1 Ti at 2.96 Å", "2 Ti at 2.77 Å and 1 Ti at 2.79 Å, and straight above Ti at a depth of 4.61 Å"], "Hirshfeld_moments_from_the_first_layer_up_muB": [-0.05, 0.19, -1.29], "top_layer's_d_band_centre_within_-10_to_8_eV_of_the_Fermi_level_eV": 1.2, "work_function_eV": 4.14, "atoms_ang": ["W 0.000 0.000 2.000", "C -0.839 1.454 3.416", "W 0.000 0.000 4.833", "C -0.840 1.453 6.251", "W -0.001 0.000 7.669", "C -0.844 1.453 9.095", "W 0.011 0.000 10.488", "Ti 2.525 -0.001 12.840", "Ti 5.820 0.000 15.235", "Ti 7.516 -0.001 17.448"]}}, "run_times": ["r²SCAN+rVV10 relaxation of a clean slab (7 atoms): 46 s on 16 vCPUs (AMD EPYC).", "r²SCAN+rVV10 relaxation of whole layers, with the search for lower states, in the DFT code, 29 runs (8 to 10 atoms): 265 to 931 s each on 8 vCPUs (AMD EPYC).", "r²SCAN+rVV10 relaxation of whole layers from a shifted start, with no symmetry, in the DFT code, 3 runs (8 to 10 atoms): 63 to 115 s each on 8 vCPUs (AMD EPYC).", "PBEsol relaxation of a clean slab (7 atoms): 4 s on 16 vCPUs (AMD EPYC).", "PBEsol relaxation of whole layers, with the search for lower states, in the DFT code, 3 runs (8 to 10 atoms): 83 to 239 s each on 8 vCPUs (AMD EPYC).", "PBEsol relaxation of whole layers from a shifted start, with no symmetry, in the DFT code, 3 runs (8 to 10 atoms): 39 to 112 s each on 8 vCPUs (AMD EPYC).", "rev-vdW-DF2 relaxation of a clean slab (7 atoms): 7 s on 16 vCPUs (AMD EPYC).", "rev-vdW-DF2 relaxation of whole layers, with the search for lower states, in the DFT code, 3 runs (8 to 10 atoms): 107 to 194 s each on 8 vCPUs (AMD EPYC).", "rev-vdW-DF2 relaxation of whole layers from a shifted start, with no symmetry, in the DFT code, 3 runs (8 to 10 atoms): 50 to 82 s each on 8 vCPUs (AMD EPYC).", "RPBE relaxation of a clean slab (7 atoms): 4 s on 16 vCPUs (AMD EPYC).", "RPBE relaxation of whole layers, with the search for lower states, in the DFT code, 3 runs (8 to 10 atoms): 70 to 234 s each on 8 vCPUs (AMD EPYC).", "RPBE relaxation of whole layers from a shifted start, with no symmetry, in the DFT code, 3 runs (8 to 10 atoms): 47 to 85 s each on 8 vCPUs (AMD EPYC).", "r²SCAN+rVV10 single point of a clean slab, with the search for lower states, in the DFT code (7 atoms): 42 s on 16 vCPUs (AMD EPYC).", "r²SCAN+rVV10 states of a free atom in the DFT code (1 atoms): 146 s on 8 vCPUs (AMD EPYC).", "r²SCAN+rVV10 relaxation of a bulk metal in the DFT code (2 atoms): 12 s on 8 vCPUs (AMD EPYC).", "PBEsol single point of a clean slab, with the search for lower states, in the DFT code (7 atoms): 22 s on 16 vCPUs (AMD EPYC).", "PBEsol states of a free atom in the DFT code (1 atoms): 24 s on 8 vCPUs (AMD EPYC).", "PBEsol relaxation of a bulk metal in the DFT code (2 atoms): 9 s on 8 vCPUs (AMD EPYC).", "rev-vdW-DF2 single point of a clean slab, with the search for lower states, in the DFT code (7 atoms): 25 s on 16 vCPUs (AMD EPYC).", "rev-vdW-DF2 states of a free atom in the DFT code (1 atoms): 72 s on 8 vCPUs (AMD EPYC).", "rev-vdW-DF2 relaxation of a bulk metal in the DFT code (2 atoms): 9 s on 8 vCPUs (AMD EPYC).", "RPBE single point of a clean slab, with the search for lower states, in the DFT code (7 atoms): 21 s on 16 vCPUs (AMD EPYC).", "RPBE states of a free atom in the DFT code (1 atoms): 65 s on 8 vCPUs (AMD EPYC).", "RPBE relaxation of a bulk metal in the DFT code (2 atoms): 9 s on 8 vCPUs (AMD EPYC)."]}